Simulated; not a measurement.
{"series": "Paramagnetic pairs with a vacancy of N in wurtzite AlN, at the charge -3", "what_changes": "its partner (a small v is a vacancy)", "about": "These values are gathered from the members' own records, and the series may have further members that aren't given here. A pair of members is compared in the methods that have both. The methods disagree on it if two put it in opposite orders, each by more than any stated margin, and it's otherwise too close to tell if one is within that margin. Signs are counted likewise. A percentage is null where the mean size is within the margin. Agreement between methods doesn't show that they're right.", "quantities": [{"quantity": "the principal hyperfine coupling of ²⁷Al, for the shell and along the axis where it's largest in HSE06, in MHz", "methods_and_checks": ["These are calculated by DFT in VASP, in HSE06, a dielectric-dependent PBE0, r²SCAN and PBEsol, all at HSE06's static structure, with no spin–orbit coupling. Even in the hybrids, a small isotropic part can be off by tens of per cent or more for that reason, as each record's tests on radicals show. Each cell has one k-point. For the same spin density a coupling goes as 1/S. Against measured couplings, HSE06's median error in size was 7% for nuclei other than transition-metal guests' own, which passed our check, and 39% for those, which missed it: d³ and d⁵ ions were too small, and the d⁷ and d⁸ ions of Co, Ni and Cu too large."], "members": [{"member": "Ge_Al, S = 1/2", "HSE06": 121.0, "DD-PBE0": 121.0, "r²SCAN": 120.0, "PBEsol": 118.0}, {"member": "Si_Al, S = 1/2", "HSE06": 108.0, "DD-PBE0": 108.0, "r²SCAN": 103.0, "PBEsol": 105.0}], "agreement": {"margin": 1.0, "all methods": {"on_each_member's_sign": {"agree": 2, "disagree": 0}, "on_each_pair's_order": {"agree": 1, "disagree": 0}}, "DD-PBE0 against HSE06": {"on_each_member's_sign": {"agree": 2, "disagree": 0}, "on_each_pair's_order": {"agree": 1, "disagree": 0}, "mean_difference": 0.0, "mean_absolute_difference_as_percent_of_the_mean_size": 0.0, "mean_absolute_difference_in_changes_between_members_as_percent_of_their_mean_size": 0.0}, "r²SCAN against HSE06": {"on_each_member's_sign": {"agree": 2, "disagree": 0}, "on_each_pair's_order": {"agree": 1, "disagree": 0}, "mean_difference": -3.0, "mean_absolute_difference_as_percent_of_the_mean_size": 2.6, "mean_absolute_difference_in_changes_between_members_as_percent_of_their_mean_size": 30.8}, "PBEsol against HSE06": {"on_each_member's_sign": {"agree": 2, "disagree": 0}, "on_each_pair's_order": {"agree": 1, "disagree": 0}, "mean_difference": -3.0, "mean_absolute_difference_as_percent_of_the_mean_size": 2.6, "mean_absolute_difference_in_changes_between_members_as_percent_of_their_mean_size": 0.0}}}, {"quantity": "the principal hyperfine coupling of ¹⁴N, for the shell and along the axis where it's largest in HSE06, in MHz", "methods_and_checks": ["These are calculated by DFT in VASP, in HSE06, a dielectric-dependent PBE0, r²SCAN and PBEsol, all at HSE06's static structure, with no spin–orbit coupling. Even in the hybrids, a small isotropic part can be off by tens of per cent or more for that reason, as each record's tests on radicals show. Each cell has one k-point. For the same spin density a coupling goes as 1/S. Against measured couplings, HSE06's median error in size was 7% for nuclei other than transition-metal guests' own, which passed our check, and 39% for those, which missed it: d³ and d⁵ ions were too small, and the d⁷ and d⁸ ions of Co, Ni and Cu too large."], "members": [{"member": "Ge_Al, S = 1/2", "HSE06": 32.5, "DD-PBE0": 32.4, "r²SCAN": 35.4, "PBEsol": 29.0}, {"member": "Si_Al, S = 1/2", "HSE06": 36.1, "DD-PBE0": 36.0, "r²SCAN": 39.5, "PBEsol": 32.1}], "agreement": {"margin": 1.0, "all methods": {"on_each_member's_sign": {"agree": 2, "disagree": 0}, "on_each_pair's_order": {"agree": 1, "disagree": 0}}, "DD-PBE0 against HSE06": {"on_each_member's_sign": {"agree": 2, "disagree": 0}, "on_each_pair's_order": {"agree": 1, "disagree": 0}, "mean_difference": -0.1, "mean_absolute_difference_as_percent_of_the_mean_size": 0.3, "mean_absolute_difference_in_changes_between_members_as_percent_of_their_mean_size": 0.0}, "r²SCAN against HSE06": {"on_each_member's_sign": {"agree": 2, "disagree": 0}, "on_each_pair's_order": {"agree": 1, "disagree": 0}, "mean_difference": 3.15, "mean_absolute_difference_as_percent_of_the_mean_size": 9.2, "mean_absolute_difference_in_changes_between_members_as_percent_of_their_mean_size": 13.9}, "PBEsol against HSE06": {"on_each_member's_sign": {"agree": 2, "disagree": 0}, "on_each_pair's_order": {"agree": 1, "disagree": 0}, "mean_difference": -3.75, "mean_absolute_difference_as_percent_of_the_mean_size": 10.9, "mean_absolute_difference_in_changes_between_members_as_percent_of_their_mean_size": 13.9}}}]}